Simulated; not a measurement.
{"material": "P6₄22 TaSi₂(0001) on Cmce LaOS(111)", "family": "metals on semiconductors and insulators", "design": {"substrate": "LaOS", "film": "TaSi2", "fit": 1}, "method": "One abrupt interface between two stoichiometric slabs in vacuum, at 0 K, with the film strained to the substrate. Indices are on the axes of each space group's standard setting. Each crystal was relaxed beforehand in r²SCAN+rVV10 in VASP. The learned potential PET-MAD ranked its faces and endings, and with D3 chose the arrangement, and but for magnetic metals and some other magnets set the film's thinning and inner displacements and each slab's far face, which DFT holds as they are. r²SCAN+rVV10 in our DFT code (PAW, 480 eV, dipole correction) relaxed up to 6 Å on each side of the interface, and the same atoms of each slab alone, for up to three pairs of endings. The values are those of the pair with the highest work of separation less the cost of its two cuts, which is the potential's less what the bare slabs gain in DFT. Band edges are those of the unstrained bulk crystals in HSE06, plus any spin–orbit shift from r²SCAN in VASP, lined up by the atoms' potentials in each slab's middle, and followed to the interface along any field there.", "check_against_measurements": {"summary": "The barriers were compared with published measurements on 249 pairs, whatever face was measured and with a pair's two barriers related by its measured gap, and were 0.45 eV off for electrons and 0.53 for holes (root mean square), with the largest misses on wide gaps. Their differences between two substrates under one metal beat predicting none, though for electrons only narrowly without the gaps of over 5 eV, but those between two metals on one substrate didn't: they were 0.44 eV off against 0.38, though 70% of those measured at 0.2 eV or more had the right sign. The works were compared with those of 62 pairs, mostly from liquid drops on ceramics or glass and then raised by 28% (the median by which the solid metals' calculated surface energies exceed their liquids' measured surface tensions), and were 0.76 J/m² too high on average, most of all on nitrides, SiC and diamond, and their differences were worse than predicting none (1.04 against 0.54 J/m²). The dipole is unchecked. Where two metals' barriers were calculated to differ by 0.65 eV or more, the measured difference was typically a third of that, so a ranking of metals is the calculation's, and may not hold in real contacts. The 25 electron barriers that were calculated at 0.6 eV or less, with 1.5 eV or more for holes, were 0.5 eV too low on average. About a fifth of the library was added after this comparison: most of its magnets, ordered alloys and semimetals, every crystal of over 24 atoms, and those with Pr, Nd or a noble gas. Eleven electron barriers with those metals, seven of them Cr's, were then 0.77 eV off, or 0.43 without Cr on BN, which was 2.2 eV too low. Three more were stopped unfinished.", "properties": {"electron barrier": {"bar": "missed, with an error in a change of substrate of 0.63 eV, against a bar of 0.40 and 1.31 for predicting no change", "least_change_taken_as_resolved": "0.65 eV"}, "hole barrier": {"bar": "missed, with an error in a change of substrate of 0.80 eV, against a bar of 0.40 and 1.71 for predicting no change", "least_change_taken_as_resolved": "0.8 eV"}}, "failed": {"a barrier's change between two metals on one substrate": "an error of 0.44 eV, against a bar of 0.40 and 0.38 for predicting no change", "work of separation": "an error in a change of 1.04 J/m², against a bar of 0.45 and 0.54 for predicting no change"}}, "known_limit": "Against measurements of liquid metals on crystals with a gap, this method's works of separation did worse than predicting no change. They are those of ideal, clean faces, and can be many times the measured ones, above all on diamond, SiC and nitrides. Our DFT code often warns that a k-mesh, which is shifted off Γ, lacks the crystal's symmetry. For 107 bulk crystals with that warning, the HSE06 gaps were within 0.1 eV of VASP's. Its effect on the slabs is untested.", "warnings": ["Nothing tests how far the two crystals would react in time, or whether this interface could be grown. Other faces, endings or oxygen contents can give very different values."], "caution": "Some of these results are doubtful; see the notes after them.", "substrate": {"formula": "LaOS", "space_group": "Cmce", "lattice_lengths_A": [13.189, 5.927, 5.923], "face": "(111)", "cells_in_the_ending": 1, "outer_planes_before_relaxing": "La₂, O₂S at 0.4 Å, S₂ at 1.4 Å, O₂S at 2.4 Å", "on_the_relaxed_bare_face": "each element's outermost atom lies at a depth of 0.0 Å for S, 0.6 Å for La and 0.8 Å for O", "hse06_gap_eV": 2.51, "r2scan_rvv10_gap_without_spin_orbit_coupling_eV": 1.82, "spin_orbit_coupling_included": true, "bare_ionisation_energy_eV": 3.67, "bare_electron_affinity_eV": 1.15}, "film": {"formula": "TaSi2", "space_group": "P6_422", "lattice_lengths_A": [4.767, 4.767, 6.553], "face": "(0001)", "cells_in_the_ending": 1, "outer_planes_before_relaxing": "TaSi₂, TaSi₂ at 2.2 Å", "on_the_relaxed_bare_face": "each element's outermost atom lies at a depth of 0.0 Å for Si and 0.2 Å for Ta", "note": "The lattice lengths are the unstrained crystal's, and the bare levels the strained film's.", "bare_work_function_eV": 4.23}, "fit": "6 cells of TaSi₂(0001) on 2 of LaOS(111), with [11-20] along [11-2], in 116.0 Å² and 228 atoms; the film is strained by +1.1% and −2.9% in the plane and +0.5% along its normal", "values": {"electron_barrier_eV": 1.68, "hole_barrier_eV": 0.84, "work_of_separation_J_per_m2": 1.98, "shortest_distance_across_A": 1.89, "interface_dipole_eV": 1.41}, "standard_errors": {}, "definitions": {"electron_barrier_eV": "The substrate's conduction edge less the Fermi level.", "hole_barrier_eV": "The Fermi level less the substrate's valence edge.", "work_of_separation_J_per_m2": "The energy to part the interface into two relaxed slabs, with the film still strained.", "shortest_distance_across_A": "The shortest distance between an atom of the substrate and one of the film.", "interface_dipole_eV": "How far joining raises the film's levels against the substrate's, from where a common vacuum level puts them."}, "search": ["the learned potential PET-MAD, with D3's dispersion, relaxed 32 placings, and has a work of separation of 2.14 J/m² for this one", "LaOS ends, before relaxing and in one cell of its face, in La₂, O₂S at 0.4 Å, S₂ at 1.4 Å, O₂S at 2.4 Å", "TaSi₂ ends, before relaxing and in one cell of its face, in TaSi₂, TaSi₂ at 2.2 Å", "TaSi₂ is chiral, and the search may have laid it in either hand"], "other_endings": [], "bonding": "shortest distance across 1.89 Å (Ta–O, the film's atom first); contacts within 1.17 times their covalent radii and 0.7 Å of both atoms' shortest: Ta–O 2.6 per nm² at 1.89–1.94 Å, Si–S 3.4 per nm² at 2.26–2.52 Å, Ta–S 2.6 per nm² at 2.44–2.52 Å, Si–La 4.3 per nm² at 3.07–3.52 Å", "structure": {"cell_A": [[4.8, 8.019, 0.0], [-9.66, 8.019, 0.0], [0.0, 0.0, 46.08]], "symbols": "La La O S O S S O S O La La La La O S O S S O S O La La La La O S O S S O S O La La La La O S O S S O S O La La La La O S O S S O S O La La La La O S O S S O S O La La La La O S O S S O S O La La La La O S O S S O S O La La La La O S O S S O S O La La La La O S O S S O S O La La Ta Si Si Ta Si Si Ta Si Si Ta Si Si Ta Si Si Ta Si Si Ta Si Si Ta Si Si Ta Si Si Ta Si Si Ta Si Si Ta Si Si Ta Si Si Ta Si Si Ta Si Si Ta Si Si Ta Si Si Ta Si Si Ta Si Si Ta Si Si Ta Si Si Ta Si Si Ta Si Si Ta Si Si Ta Si Si Ta Si Si Ta Si Si Ta Si Si Ta Si Si Ta Si Si Ta Si Si Ta Si Si Ta Si Si Ta Si Si Ta Si Si Ta Si Si", "substrate_atoms": 120, "positions_from_the_learned_potential_A": [[-5.36, 13.8, 7.37], [-4.13, 9.63, 7.38], [2.69, 7.4, 7.6], [-8.62, 8.36, 6.79], [-5.56, 11.46, 7.54], [0.32, 3.4, 8.52], [-0.28, 5.41, 8.53], [-6.1, 13.5, 9.5], [-8.54, 8.38, 8.88], [-4.91, 9.45, 9.54], [-6.54, 11.17, 9.7], [1.87, 7.13, 9.79], [-3.19, 10.0, 11.11], [-4.39, 13.99, 11.11], [-4.89, 11.69, 11.4], [0.86, 4.64, 11.42], [3.6, 7.65, 11.45], [0.24, 7.75, 12.42], [-7.59, 9.75, 12.42], [-3.69, 9.86, 13.39], [1.46, 4.83, 13.42], [-4.88, 13.83, 13.44], [3.09, 7.51, 13.77], [-5.35, 11.52, 13.77], [-0.78, 6.34, 15.06], [0.44, 2.33, 15.06], [-2.47, 8.04, 15.39], [-6.38, 9.02, 15.41], [-3.66, 12.01, 15.43], [-6.99, 12.12, 16.41], [2.07, 6.1, 16.41], [-1.26, 6.22, 17.39], [-5.77, 9.2, 17.41], [-0.02, 2.17, 17.43], [-4.14, 11.89, 17.76], [4.31, 7.88, 17.76], [-8.01, 10.71, 19.05], [0.44, 6.7, 19.05], [-0.04, 4.39, 19.38], [-6.38, 13.39, 19.41], [-8.46, 8.36, 19.43], [-4.56, 8.48, 20.4], [-5.16, 10.48, 20.4], [1.22, 2.58, 21.4], [-5.79, 13.59, 21.4], [0.05, 6.62, 21.37], [-8.96, 8.24, 21.75], [-0.51, 4.26, 21.72], [1.56, 7.14, 23.05], [-6.87, 11.1, 23.16], [-7.25, 8.65, 23.48], [-3.56, 9.62, 23.59], [1.14, 4.87, 23.38], [-4.73, 12.86, 24.21], [-5.44, 14.83, 24.19], [0.66, 6.6, 26.14], [-4.7, 10.57, 26.61], [1.72, 2.89, 25.21], [-0.02, 4.36, 25.39], [-8.58, 8.77, 25.45], [-2.93, 5.78, 7.37], [-1.7, 1.61, 7.38], [-4.54, 7.4, 7.6], [-1.39, 8.36, 6.79], [-3.13, 3.44, 7.54], [-2.11, 11.42, 8.52], [-2.71, 13.43, 8.53], [-3.67, 5.48, 9.5], [-1.31, 8.38, 8.88], [2.32, 9.45, 9.54], [0.69, 11.17, 9.7], [-5.36, 7.13, 9.79], [-0.76, 1.98, 11.11], [-1.96, 5.97, 11.11], [-2.46, 3.67, 11.4], [-1.56, 12.66, 11.42], [-3.63, 7.65, 11.45], [-6.99, 7.75, 12.42], [-0.36, 9.75, 12.42], [-1.26, 1.84, 13.39], [-5.77, 4.83, 13.42], [-2.45, 5.81, 13.44], [-4.14, 7.51, 13.77], [-2.92, 3.5, 13.77], [-3.21, 14.36, 15.06], [-1.99, 10.35, 15.06], [4.76, 8.04, 15.39], [0.85, 9.02, 15.41], [-1.23, 3.99, 15.43], [-4.56, 4.1, 16.41], [-5.16, 6.1, 16.41], [-3.69, 14.24, 17.39], [1.46, 9.2, 17.41], [-2.45, 10.19, 17.43], [-1.71, 3.87, 17.76], [-2.92, 7.88, 17.76], [-0.78, 10.71, 19.05], [-6.79, 6.7, 19.05], [-2.47, 12.41, 19.38], [-3.95, 5.38, 19.41], [-1.23, 8.36, 19.43], [2.67, 8.48, 20.4], [-2.73, 2.46, 20.4], [-1.12, 10.63, 21.41], [-3.3, 5.56, 21.42], [-7.16, 6.52, 21.47], [-1.73, 8.23, 21.72], [-2.91, 12.21, 21.76], [-5.46, 7.13, 23.01], [0.51, 11.07, 23.04], [-0.14, 8.83, 23.58], [-1.19, 1.92, 23.7], [-1.17, 12.72, 23.52], [-2.05, 5.86, 23.94], [-4.6, 6.75, 25.97], [-3.32, 14.63, 26.38], [-3.01, 2.73, 26.52], [-1.45, 10.54, 26.33], [-2.26, 12.63, 25.61], [-1.69, 8.34, 25.41], [-0.26, 4.6, 39.16], [-0.2, 7.3, 39.29], [-0.32, 1.9, 39.29], [0.95, 2.59, 37.1], [-1.54, 3.95, 37.07], [1.01, 5.24, 37.06], [-1.46, 2.59, 34.88], [-1.52, 5.25, 34.9], [1.0, 3.95, 34.9], [-0.26, 4.6, 32.7], [-0.26, 7.34, 32.72], [-0.27, 1.87, 32.72], [0.94, 2.61, 30.6], [-1.52, 3.97, 30.52], [1.0, 5.31, 30.49], [-1.41, 2.6, 28.4], [-1.55, 5.28, 28.34], [0.93, 3.94, 28.4], [-2.68, 8.61, 39.16], [-2.62, 11.31, 39.29], [-2.74, 5.91, 39.29], [-1.47, 6.6, 37.1], [-3.96, 7.96, 37.07], [-1.41, 9.25, 37.06], [-3.88, 6.6, 34.88], [-3.94, 9.26, 34.9], [-1.42, 7.96, 34.9], [-2.67, 8.61, 32.71], [-2.7, 11.33, 32.72], [-2.68, 5.86, 32.73], [-1.47, 6.6, 30.58], [-3.94, 7.94, 30.55], [-1.4, 9.25, 30.53], [-3.95, 6.62, 28.25], [-3.93, 9.25, 28.31], [-1.55, 7.91, 28.42], [-5.1, 12.62, 39.16], [-5.04, 15.32, 39.29], [-5.16, 9.92, 39.29], [-3.89, 10.61, 37.1], [-6.38, 11.97, 37.07], [-3.83, 13.26, 37.06], [-6.3, 10.61, 34.88], [-6.36, 13.27, 34.9], [-3.84, 11.97, 34.9], [-5.1, 12.61, 32.71], [-5.11, 15.35, 32.73], [-5.09, 9.89, 32.71], [-3.88, 10.61, 30.53], [-6.4, 12.02, 30.53], [-3.84, 13.28, 30.55], [-6.37, 10.63, 28.4], [-6.25, 13.32, 28.33], [-3.94, 11.98, 28.35], [2.14, 8.61, 39.16], [-2.6, 3.29, 39.29], [2.08, 5.91, 39.29], [3.35, 6.6, 37.1], [0.86, 7.96, 37.07], [-1.39, 1.23, 37.06], [0.94, 6.6, 34.88], [0.88, 9.26, 34.9], [3.4, 7.96, 34.9], [2.14, 8.6, 32.7], [-2.67, 3.31, 32.69], [2.14, 5.87, 32.72], [3.35, 6.61, 30.56], [0.88, 7.93, 30.49], [-1.38, 1.2, 30.52], [0.87, 6.62, 28.01], [1.0, 9.24, 28.27], [3.35, 7.92, 28.29], [-5.08, 4.6, 39.16], [-5.02, 7.3, 39.29], [-0.34, 9.92, 39.29], [0.93, 10.61, 37.1], [-1.56, 11.97, 37.07], [-3.81, 5.24, 37.06], [-1.48, 10.61, 34.88], [-1.54, 13.27, 34.9], [-3.82, 3.95, 34.9], [-5.09, 4.59, 32.72], [-5.08, 7.34, 32.73], [-0.25, 9.89, 32.71], [0.94, 10.6, 30.48], [-1.54, 11.92, 30.56], [-3.82, 5.26, 30.54], [-1.45, 10.58, 28.26], [-6.21, 5.17, 28.5], [-3.83, 3.97, 28.24], [-7.5, 8.61, 39.16], [-7.44, 11.31, 39.29], [-2.76, 13.92, 39.29], [-6.29, 6.6, 37.1], [-8.78, 7.96, 37.07], [-6.23, 9.25, 37.06], [-3.9, 14.62, 34.88], [-8.76, 9.26, 34.9], [-6.24, 7.96, 34.9], [-7.5, 8.61, 32.72], [-7.5, 11.34, 32.73], [-2.7, 13.89, 32.73], [-6.29, 6.6, 30.59], [-8.76, 7.93, 30.55], [-6.24, 9.28, 30.57], [-3.8, 14.6, 28.22], [-8.73, 9.28, 28.44], [-6.26, 8.05, 28.47]], "relaxed_positions_A": [[-5.36, 13.8, 7.37], [-4.13, 9.63, 7.38], [2.69, 7.4, 7.6], [-8.62, 8.36, 6.79], [-5.56, 11.46, 7.54], [0.32, 3.4, 8.52], [-0.28, 5.41, 8.53], [-6.1, 13.5, 9.5], [-8.54, 8.38, 8.88], [-4.91, 9.45, 9.54], [-6.54, 11.17, 9.7], [1.87, 7.13, 9.79], [-3.19, 10.0, 11.11], [-4.39, 13.99, 11.11], [-4.89, 11.69, 11.4], [0.86, 4.64, 11.42], [3.6, 7.65, 11.45], [0.24, 7.75, 12.42], [-7.59, 9.75, 12.42], [-3.69, 9.86, 13.39], [1.46, 4.83, 13.42], [-4.88, 13.83, 13.44], [3.09, 7.51, 13.77], [-5.35, 11.52, 13.77], [-0.78, 6.34, 15.06], [0.44, 2.33, 15.06], [-2.47, 8.04, 15.39], [-6.38, 9.02, 15.41], [-3.66, 12.01, 15.43], [-6.99, 12.12, 16.41], [2.07, 6.1, 16.41], [-1.26, 6.22, 17.39], [-5.77, 9.2, 17.41], [-0.02, 2.17, 17.43], [-4.14, 11.89, 17.76], [4.31, 7.88, 17.76], [-8.01, 10.71, 19.05], [0.44, 6.7, 19.05], [-0.04, 4.39, 19.38], [-6.38, 13.39, 19.41], [-8.46, 8.36, 19.43], [-4.56, 8.48, 20.4], [-5.16, 10.48, 20.4], [1.21, 2.58, 21.4], [-5.8, 13.61, 21.4], [0.05, 6.62, 21.39], [-8.96, 8.24, 21.75], [-0.52, 4.26, 21.72], [1.55, 7.12, 23.11], [-6.88, 11.1, 23.17], [-7.24, 8.65, 23.47], [-3.56, 9.63, 23.6], [1.11, 4.86, 23.4], [-4.67, 12.81, 24.25], [-5.4, 14.78, 24.19], [0.52, 6.62, 26.11], [-4.68, 10.55, 26.68], [1.7, 2.87, 25.2], [-0.07, 4.31, 25.39], [-8.56, 8.75, 25.47], [-2.93, 5.78, 7.37], [-1.7, 1.61, 7.38], [-4.54, 7.4, 7.6], [-1.39, 8.36, 6.79], [-3.13, 3.44, 7.54], [-2.11, 11.42, 8.52], [-2.71, 13.43, 8.53], [-3.67, 5.48, 9.5], [-1.31, 8.38, 8.88], [2.32, 9.45, 9.54], [0.69, 11.17, 9.7], [-5.36, 7.13, 9.79], [-0.76, 1.98, 11.11], [-1.96, 5.97, 11.11], [-2.46, 3.67, 11.4], [-1.56, 12.66, 11.42], [-3.63, 7.65, 11.45], [-6.99, 7.75, 12.42], [-0.36, 9.75, 12.42], [-1.26, 1.84, 13.39], [-5.77, 4.83, 13.42], [-2.45, 5.81, 13.44], [-4.14, 7.51, 13.77], [-2.92, 3.5, 13.77], [-3.21, 14.36, 15.06], [-1.99, 10.35, 15.06], [4.76, 8.04, 15.39], [0.85, 9.02, 15.41], [-1.23, 3.99, 15.43], [-4.56, 4.1, 16.41], [-5.16, 6.1, 16.41], [-3.69, 14.24, 17.39], [1.46, 9.2, 17.41], [-2.45, 10.19, 17.43], [-1.71, 3.87, 17.76], [-2.92, 7.88, 17.76], [-0.78, 10.71, 19.05], [-6.79, 6.7, 19.05], [-2.47, 12.41, 19.38], [-3.95, 5.38, 19.41], [-1.23, 8.36, 19.43], [2.67, 8.48, 20.4], [-2.73, 2.46, 20.4], [-1.11, 10.63, 21.42], [-3.3, 5.56, 21.42], [-7.16, 6.53, 21.48], [-1.73, 8.23, 21.72], [-2.9, 12.22, 21.77], [-5.46, 7.14, 23.03], [0.52, 11.07, 23.04], [-0.14, 8.82, 23.59], [-1.22, 1.9, 23.71], [-1.15, 12.73, 23.54], [-2.12, 5.84, 23.94], [-4.71, 6.86, 26.03], [-3.24, 14.62, 26.44], [-3.02, 2.79, 26.55], [-1.47, 10.52, 26.38], [-2.15, 12.66, 25.64], [-1.65, 8.31, 25.41], [-0.27, 4.59, 39.27], [-0.21, 7.29, 39.4], [-0.33, 1.89, 39.4], [0.94, 2.58, 37.21], [-1.55, 3.94, 37.17], [1.0, 5.23, 37.17], [-1.47, 2.58, 34.99], [-1.53, 5.24, 35.0], [0.99, 3.94, 35.0], [-0.27, 4.59, 32.8], [-0.27, 7.34, 32.81], [-0.28, 1.84, 32.82], [0.92, 2.61, 30.71], [-1.54, 3.95, 30.62], [0.96, 5.3, 30.54], [-1.43, 2.57, 28.49], [-1.59, 5.28, 28.4], [0.91, 3.89, 28.42], [-2.69, 8.6, 39.27], [-2.63, 11.3, 39.4], [-2.75, 5.9, 39.4], [-1.48, 6.59, 37.21], [-3.97, 7.95, 37.17], [-1.42, 9.24, 37.17], [-3.89, 6.59, 34.99], [-3.95, 9.25, 35.0], [-1.43, 7.95, 35.0], [-2.68, 8.6, 32.81], [-2.72, 11.33, 32.82], [-2.69, 5.85, 32.83], [-1.51, 6.59, 30.68], [-3.96, 7.94, 30.64], [-1.41, 9.25, 30.61], [-3.97, 6.6, 28.34], [-3.9, 9.24, 28.39], [-1.61, 7.85, 28.47], [-5.11, 12.61, 39.27], [-5.05, 15.31, 39.4], [-5.17, 9.91, 39.4], [-3.9, 10.6, 37.21], [-6.39, 11.96, 37.17], [-3.84, 13.25, 37.17], [-6.31, 10.6, 34.99], [-6.37, 13.26, 35.0], [-3.85, 11.96, 35.0], [-5.11, 12.61, 32.81], [-5.12, 15.34, 32.82], [-5.09, 9.89, 32.81], [-3.88, 10.62, 30.59], [-6.42, 12.01, 30.62], [-3.84, 13.29, 30.61], [-6.38, 10.65, 28.47], [-6.32, 13.37, 28.3], [-4.08, 12.02, 28.38], [2.13, 8.6, 39.27], [-2.61, 3.28, 39.4], [2.07, 5.9, 39.4], [3.34, 6.59, 37.21], [0.85, 7.95, 37.17], [-1.4, 1.22, 37.17], [0.93, 6.59, 34.99], [0.87, 9.25, 35.0], [3.39, 7.95, 35.0], [2.12, 8.59, 32.81], [-2.69, 3.3, 32.8], [2.14, 5.87, 32.81], [3.35, 6.6, 30.63], [0.89, 7.89, 30.55], [-1.38, 1.2, 30.62], [0.73, 6.61, 27.99], [1.05, 9.2, 28.34], [3.43, 7.89, 28.27], [-5.09, 4.59, 39.27], [-5.03, 7.29, 39.4], [-0.35, 9.91, 39.4], [0.92, 10.6, 37.21], [-1.57, 11.96, 37.17], [-3.82, 5.23, 37.17], [-1.49, 10.6, 34.99], [-1.55, 13.26, 35.0], [-3.83, 3.94, 35.0], [-5.1, 4.59, 32.81], [-5.09, 7.34, 32.82], [-0.26, 9.87, 32.8], [0.93, 10.58, 30.56], [-1.55, 11.9, 30.64], [-3.82, 5.24, 30.63], [-1.43, 10.55, 28.32], [-6.17, 5.1, 28.58], [-3.81, 3.96, 28.31], [-7.51, 8.6, 39.27], [-7.45, 11.3, 39.4], [-2.77, 13.92, 39.4], [-6.3, 6.59, 37.21], [-8.79, 7.95, 37.17], [-6.24, 9.24, 37.17], [-3.91, 14.61, 34.99], [-8.77, 9.25, 35.0], [-6.25, 7.95, 35.0], [-7.51, 8.6, 32.81], [-7.5, 11.35, 32.82], [-2.7, 13.87, 32.82], [-6.29, 6.6, 30.65], [-8.76, 7.94, 30.61], [-6.26, 9.29, 30.65], [-3.78, 14.61, 28.27], [-8.78, 9.32, 28.48], [-6.25, 8.09, 28.54]], "largest_force_eV_per_A": 0.055}, "notes_on_the_results": {"warnings": ["The joined cell has rearranged, moving an atom of S in LaOS by 2.6 Å, and another search could end elsewhere.", "The crystals have begun to react or mix, and the values include that. These atoms have lost at least half of their shortest bonds to their own crystal, and are bonded to the other: 2 S of LaOS (from S to Si) and 1 S of LaOS (from S to Ta)."]}, "run_times": ["structure search with the learned potential PET-MAD and D3 (228 atoms): 513 s on 16 vCPUs (AMD EPYC).", "r²SCAN+rVV10 potentials and edges of a bulk crystal in our DFT code (12 atoms): 8 s on 16 vCPUs (AMD EPYC).", "HSE06 band edges of a bulk crystal in our DFT code (12 atoms): 12 s on 16 vCPUs (AMD EPYC).", "r²SCAN+rVV10 relaxation of a slab in our DFT code, 3 runs (108 to 228 atoms): 159 to 1,482 s each on 16 vCPUs (Intel Xeon).", "r²SCAN+rVV10 single point of a slab in our DFT code (228 atoms): 387 s on 60 vCPUs (AMD EPYC).", "r²SCAN+rVV10 single point of a slab in our DFT code, 2 runs (108 to 120 atoms): 188 to 501 s each on 16 vCPUs (Intel Xeon)."]}